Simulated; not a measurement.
{"reaction": "Ni(tmeda)Cl2 + F → Ni(CH3N(CH2)CH2CH2N(CH3)CH3)Cl2 + HF", "what": "Abstraction in the gas: F takes H from C.", "abbreviations": {"tmeda": "tetramethylethylenediamine, C6H16N2"}, "about": "One reaction of two uncharged molecules in the gas. The first is a precursor for atomic layer or chemical vapour deposition, a fragment of one or the product of its earlier exchanges, and the other a co-reactant, etchant, by-product or radical that it may meet. Such reactions run where doses overlap, and are only analogues of those on a surface. The reaction was listed by rule, so the same pair may react faster in another way, and its molecules may never have been made. Each is taken as a monomer, though some, such as BH3 and many of Al's, dimerise. Formulas show which atoms are joined, and no multiple bonds.", "method": {"program": "PySCF 2.15.1, in Gaussian basis sets with density fitting. Elements beyond Kr have scalar-relativistic core potentials, and lighter ones no relativity.", "search": "The learned potential OrbMol-v2 searched each molecule's shapes, conformers and spins. It sought the path from random guesses with the bonds half made, and by drawing the free molecules together, and followed each saddle down on both sides. Isomers of one complex are taken to interconvert freely.", "structures": "The lowest few forms of each molecule and the lowest path's saddles were relaxed in ωB97X-D3(BJ), in def2-TZVP with def2-SVP on C and H. So were that path's intermediates, and the reactants' complex and the deepest one where the potential binds them by over 34 kJ/mol, in one whole spin. That functional also gave the harmonic vibrations (by finite differences), the dipoles, the Mayer bond orders and the Hirshfeld charges, whose free atoms are spherical, spin-restricted Hartree–Fock ones.", "energies": "Single points on those structures in def2-TZVPD, with no counterpoise correction. ωB97M-V is the main method, and each molecule has the spin that is lowest in it. Open shells are unrestricted, and so is a singlet saddle, pair's complex or molecule with a partly filled d shell, where ωB97X-D3(BJ) finds that lower. Those states were tested for stability only in that functional, from which the others start. The d⁰ molecules of Cr, Ru and Os were tested too, unless a doubt says otherwise, but are taken as open shells only where all four functionals prefer that by 8 kJ/mol or more, since exact exchange favours it. Other singlet molecules are restricted and untested. r²SCAN has no exact exchange, and usually puts barriers too low. Spin–orbit coupling is left out, but for the levels of free O, OH and halogen atoms, which are from separate first-order PBE0 runs in our DFT code.", "thermal_terms": "Ideal gases at 1 bar, of rigid rotors with unscaled harmonic vibrations, each in one conformer. The entropy of modes under about 100 cm⁻¹ is damped by Grimme's formula. All the methods share these terms.", "rates": "Transition-state theory from the free reactants over each saddle, with Eckart's tunnelling. That is in series with their meeting, as hard spheres 5 Å across, and with the products' parting, by detailed balance with such a meeting (or for a single product, with its falling apart at kT/h). They're forward rates, in the limit of high pressure, with any complex in a steady state. An error of 10 kJ/mol changes one eightfold at 300 °C. The shared entropies' error can be tenfold too, and isn't in the spread."}, "known_errors": ["Against measurements on small molecules, ωB97M-V missed three of our five marks. Its reaction enthalpies are off by 7 kJ/mol on average (8%) in 27 cases with no transition metal, which passed, and by 20 (24%) in 14 with one, which missed. Its 16 rates of abstraction are off threefold on average, which passed. Its 12 other rates are off twentyfold, and their changes between like cases by 106%, which missed. The worst are its only two of transition metals: Ti(NMe2)4 with NH3 is ten million times too slow, for no known reason, and Fe(CO)4 with H2, which changes spin, 20,000 times too fast. Its 20 activation energies are off by 7 kJ/mol (42%), which missed. In that order CCSD(T), which lacks that Ti case, is off by 6%, 16%, elevenfold, eightfold and 21%. Four more cases have no calculated rate. Nearly all the rates are of silanes and germanes, and none is of Mo, W, Ru, Rh or Ir, nor of an exchange between centres, a silylation, an addition to an oxo or a transfer of O.", "In 47 random cases with a rate, most of them small, a separate search from other random starts gave one over ten times higher in 1 (2%), by 300,000 times, and over ten times lower in 2.", "DFT refines only the potential's lowest saddle for a stage, unless that fails. "], "molecules": {"Ni(tmeda)Cl2": {"spin": "triplet", "reacting_bonds": ["C–H 1.10 Å, order 0.94"], "charges_e": ["Ni +0.28", "C -0.06"], "dipole_D": 8.09, "symmetry_number": 2}, "F": {"spin": "doublet", "dipole_D": 0.0, "symmetry_number": 1}, "Ni(CH3N(CH2)CH2CH2N(CH3)CH3)Cl2": {"spin": "doublet", "charges_e": ["Ni +0.20"], "dipole_D": 8.56, "symmetry_number": 1}, "HF": {"spin": "singlet", "reacting_bonds": ["F–H 0.93 Å, order 0.97"], "charges_e": ["F -0.22"], "dipole_D": 1.9, "symmetry_number": 1}}, "reaction_enthalpy_at_298_K_kJ_mol": {"ωB97M-V": -205.3, "PW6B95-D3(BJ)": -223.5, "PBE0-D3(BJ)": -217.4, "r²SCAN-D4": -247.6, "range": "42.3 kJ/mol, 19% of their mean size", "signs": "agree"}, "of_which_zero_point_kJ_mol": -8.6, "reaction_entropy_at_298_K_J_mol_K": 15.5, "ωB97M-V_reaction_free_energy_at_1_bar_kJ_mol": {"100 °C": -211.1, "200 °C": -212.6, "300 °C": -214.1, "400 °C": -215.6}, "paths": [{"whole_spin": "doublet", "tries": 312, "path": "The lowest found. A lower one may exist.", "stages": [{"saddle_between": "the reactants' complex and the products' complex, by descents on the potential, whose saddle is like this one", "imaginary_mode_cm-1": "106i", "enthalpy_over_the_free_reactants_at_298_K_kJ_mol": {"ωB97M-V": -53.1, "PW6B95-D3(BJ)": -82.2, "PBE0-D3(BJ)": -64.2, "r²SCAN-D4": -120.2, "range": "67.1 kJ/mol, 84% of their mean size", "signs": "agree"}, "of_which_zero_point_kJ_mol": -4.6, "entropy_at_298_K_J_mol_K": -145.6, "parting": ["C–H 1.16 Å, order 0.77"], "forming": ["F–H 1.59 Å, order 0.15"], "other_bonds_between_the_two": ["Ni–F 1.85 Å, order 0.60"], "charge_on_the_first_reactants_atoms_e": 0.3, "spin_on_them": 0.97, "structure_Å": "Ni 0.00 0.00 0.00; C -0.40 -0.14 -2.96; H -1.07 0.01 -3.83; H 0.52 0.43 -3.12; H -0.15 -1.19 -2.83; N -1.06 0.38 -1.73; C -1.42 1.78 -2.01; H -0.50 2.37 -2.13; H -2.01 1.83 -2.94; H -1.97 2.23 -1.18; C -2.30 -0.41 -1.49; H -3.02 -0.21 -2.30; H -2.02 -1.47 -1.55; C -2.99 -0.10 -0.15; H -2.89 0.95 0.11; H -4.06 -0.34 -0.26; N -2.54 -0.88 1.00; C -2.22 -0.27 2.24; H -1.06 -0.30 2.29; H -2.53 0.78 2.27; H -2.61 -0.87 3.08; C -2.41 -2.32 0.89; H -1.38 -2.55 0.56; H -2.59 -2.77 1.88; H -3.12 -2.70 0.15; Cl 0.54 -2.05 -0.70; Cl -0.33 2.05 0.77; F 0.40 -0.54 1.72"}], "lowest_complexes_found": [{"what": "the products' complex", "enthalpy_over_the_free_reactants_at_298_K_kJ_mol": {"ωB97M-V": -253.2, "PW6B95-D3(BJ)": -270.7, "PBE0-D3(BJ)": -267.5, "r²SCAN-D4": -298.8, "range": "45.6 kJ/mol, 17% of their mean size", "signs": "agree"}, "entropy_at_298_K_J_mol_K": -115.3, "parting": ["C–H 3.11 Å, order 0.00"], "forming": ["F–H 0.96 Å, order 0.85"], "charge_on_the_first_reactants_atoms_e": 0.25, "spin_on_them": 1.0}, {"what": "the reactants' complex", "enthalpy_over_the_free_reactants_at_298_K_kJ_mol": {"ωB97M-V": -183.3, "PW6B95-D3(BJ)": -199.1, "PBE0-D3(BJ)": -185.0, "r²SCAN-D4": -257.2, "range": "73.9 kJ/mol, 36% of their mean size", "signs": "agree"}, "entropy_at_298_K_J_mol_K": -153.6, "parting": ["C–H 1.09 Å, order 0.95"], "forming": ["F–H 2.11 Å, order 0.02"], "other_bonds_between_the_two": ["Ni–F 1.81 Å, order 0.68"], "charge_on_the_first_reactants_atoms_e": 0.3, "spin_on_them": 0.99}]}], "rates": {"°C": [100, 200, 300, 400], "log10_rate_constant_cm3_per_molecule_and_s": {"ωB97M-V": [-9.3, -9.2, -9.3, -9.6], "PW6B95-D3(BJ)": [-9.3, -9.2, -9.2, -9.2], "PBE0-D3(BJ)": [-9.3, -9.2, -9.2, -9.2], "r²SCAN-D4": [-9.3, -9.2, -9.2, -9.2], "range": [0.0, 0.0, 0.1, 0.4]}, "ωB97M-V_log10_chance_per_collision": [0.0, 0.0, -0.1, -0.4], "ωB97M-V_limited_at_300_°C_by": "the reactants' meeting, so this is only a ceiling, and the need to line up can make the real rate far lower", "ωB97M-V_tunnelling_factor_at_the_highest_saddle": [1.0, 1.0, 1.0, 1.0]}, "doubts": ["Some of these results are doubtful; see the notes after them."], "notes_on_the_results": {"doubts": ["Ni(CH3N(CH2)CH2CH2N(CH3)CH3)Cl2 mixes spins (⟨S²⟩ is 1.21 in ωB97M-V, for 0.75), so one determinant describes it poorly, and nothing was projected out.", "The doublet saddle mixes spins (⟨S²⟩ is 1.18 in ωB97M-V, for 0.75), so one determinant describes it poorly, and nothing was projected out.", "A complex mixes spins (⟨S²⟩ is 1.20 in ωB97M-V, for 0.75), so one determinant describes it poorly, and nothing was projected out.", "On the potential the doublet saddle's descent towards the products stops in a strained form, about 128 kJ/mol over them. The way between the two wasn't sought, so the barrier may be higher.", "Its highest saddle lies below the free reactants in electronic energy, where transition-state theory overstates the rate. No barrier was sought on the way into the complex before it."]}, "run_times": ["search over shapes, conformers and spins, with the learned potential OrbMol-v2, 2 runs (26 to 27 atoms): 150 to 292 s each on 16 vCPUs (AMD EPYC).", "ωB97X-D3(BJ) relaxations and vibrations, and single points in four functionals, in PySCF, 2 runs (26 to 27 atoms): 5,583 to 6,452 s each on 16 vCPUs (AMD EPYC, Intel Xeon).", "ωB97X-D3(BJ) relaxations and vibrations, and single points in four functionals, in PySCF, 2 runs (1 to 2 atoms): 7 to 10 s each on 4 vCPUs (AMD EPYC, Intel Xeon).", "search over shapes, conformers and spins, with the learned potential OrbMol-v2 (2 atoms): 12 s on 4 vCPUs (AMD EPYC).", "search for a reaction's path, with the learned potential OrbMol-v2, 2 runs (28 atoms): 1,496 to 1,553 s each on 16 vCPUs (AMD EPYC, Intel Xeon).", "ωB97X-D3(BJ) saddle search and vibrations, and single points in four functionals, in PySCF (28 atoms): 15,994 s on 16 vCPUs (AMD EPYC).", "ωB97X-D3(BJ) relaxation of a complex, its vibrations, and single points in four functionals, in PySCF, 2 runs (28 atoms): 9,176 to 9,290 s each on 16 vCPUs (AMD EPYC)."]}